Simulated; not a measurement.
{"formula": "Na3RhH4", "space_group": "Cmcm", "property": "orbital make-up of the electronic states", "method": {"name": "r²SCAN, with Löwdin's projections of the states", "program": "our DFT code", "known_error": "In our tests on 61 crystals, our DFT code and VASP agreed within 0.05 eV on a centre and 1 point on a share nine times in ten, but another choice of orbitals often changes a share by 10 to 60% of itself, and typically moves a centre by 0.1 eV, or by 0.3 for an early metal's d and 0.7 for a metal's p."}, "notes": ["Our DFT code projects the states on free atoms' orbitals, made orthogonal by Löwdin's method, and our own script averages over energy, so counts and shares are approximate.", "A shell's centre is the mean energy of the middle 80% of its filled states, over all its element's atoms, and its marks are the means around their 10% and 90% points. Its count includes its share of the bonds, so a formally empty shell has one too.", "Energies are from the valence-band top, and states are counted down to −12 eV. A shell may have gaps between its marks, so its centre is a mean and needn't be a level. Weight in a distant band can pull a mark far out, and the centre too.", "The shares of the highest filled and the lowest empty state are means over any states that are degenerate with them. Those within 0.3 eV can differ, since a flatter band nearby can outweigh that state."], "caution": "Some of these results are doubtful; see the notes after them.", "values": {"filled_shells": {"Rh 4d": {"electrons_per_atom": 8.7, "centre_eV": -1.22, "lower_mark_eV": -4.4, "upper_mark_eV": -0.6}, "H 1s": {"electrons_per_atom": 1.3, "centre_eV": -3.56, "lower_mark_eV": -5.6, "upper_mark_eV": -2.3}}, "shares_within_0.3_eV_of_the_valence_band_top_percent": {"Rh 4d": 78, "H 1s": 3, "the rest": 18}, "shares_within_0.3_eV_of_the_conduction_band_bottom_percent": {"H 1s": 6, "Rh 4d": 4, "the rest": 90}, "shares_of_the_highest_filled_state_percent": {"Rh 4d": 82, "H 1s": 3, "the rest": 15}, "shares_of_the_lowest_empty_state_percent": {"H 1s": 2, "Rh 4d": 1, "the rest": 98}}, "structure": {"cell": {"a": 4.473, "b": 9.761, "c": 9.741}, "sites": [["Na", "4c", 0, 0.0199, 0.25], ["Na", "8f", 0, 0.3338, 0.0765], ["Rh", "4c", 0, 0.7006, 0.25], ["H", "8f", 0, 0.1808, 0.625], ["H", "8f", 0, 0.4258, 0.6346]], "relaxed_in": "r²SCAN", "starting_structure": "a guess, made by putting other elements into another crystal's structure, and relaxing or resizing it with learned potentials"}, "ground_state": {"method": "r²SCAN", "program": "our DFT code", "energy_above_hull_meV_per_atom": 7, "magnetic_order": "none"}, "notes_on_the_results": {"notes": ["The rest of the states lies in shells that aren't named, such as most elements' outer s, or in no orbital, as between the atoms. At the conduction-band bottom it is so large that the named shells are a poor description. Most metals' empty p shells aren't projected on, so their neighbours' counts and shares take in part of that weight.", "The remaining notes are on the crystal's structure and ground state.", "At its size, the gap in r²SCAN is typically 20 to 40% too narrow, by our tests, and can be under half the real one."]}, "run_times": {"this_property": ["Our DFT code, r²SCAN single point with density of states (16 atoms, 108 k-points, 1,176-point k-mesh for the density of states): 21 s on 16 vCPUs (Intel Xeon)."]}}